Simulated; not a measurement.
{"property": "ideal shear strength", "host": "BaTiO3", "host_structure": "tetragonal perovskite", "load": "shear on (0 1 0) along [0 0 1]", "series": ["Ideal strengths of tetragonal perovskite BaTiO3", "The ideal strength of tetragonal perovskite crystals in shear on (0 1 0) along [0 0 1]"], "definition": "The crystal's (0 1 0) planes, whose normal is z, are sheared evenly towards [0 0 1], which is x, with its atoms and the other five stresses relaxed. The ideal strength is the first peak of the true stress against the engineering strain, along a path that keeps the cell's periodicity and the symmetry that the load leaves. It is an upper bound for a crystal with no defects, and real ones usually fail far below it.", "method": "r²SCAN, PBEsol and RPBE each relaxed the crystal and followed its own path, in VASP 6.6.1 (a patched build), in a cell of 5 atoms with 256 k-points and Gaussian smearing of 0.07 eV. All values are from plane waves to 600 eV and the PAW datasets Ba_sv_GW, Ti_sv_GW and O_GW_new. Stresses were corrected for the basis's Pulay stress. An optimiser of ours relaxed whatever the load's symmetry leaves free, until what was left should change the stress by about 1% or 0.02 GPa, though a point, even the peak, can be some 6% high where the crystal is about to give way. The highest point was then nudged, within that symmetry, and relaxed again more tightly. A fall of under 2% or 0.03 GPa isn't counted as a peak. The peak is the highest calculated point, so its strain can be off by half a step, and its stress can be about 2% low. HSE06 is a single point at r²SCAN's peak, on 54 k-points. Its stress is the slope of its energy along that path, with r²SCAN's change to the finer mesh added, so it only estimates its own peak. The runs had no spin. Gaps are those on the k-mesh. There is no spin–orbit coupling, zero-point motion or temperature.", "known_errors": "On the cases calculated so far, the main method missed its check against published measurements, most of them taken from abstracts or at second hand: a crystal's lowest limit in shear differed from the stress at an indenter's first pop-in by 38% (1.9 GPa) at the median of 22 crystals, and was the higher in 12, and the order was right in 83% of the pairs whose measurements differ by over 30%. In a sample of cases, a finer k-mesh with less smearing moved most peaks by under 1%, but several metals' by up to 7%. Where a curve pauses, the mesh can also decide whether that pause counts as the first peak, and so change the value severalfold. Single points in a second code, our DFT code, on the same structures gave most peak stresses within 2%, and all over 1 GPa within 6%. Where PBEsol's peak was estimated in the same way as HSE06's, as a test, it missed that functional's own by 1% at the median, but by over 10% in a few cases.", "doubts": ["Some of these results are doubtful; see the notes after them."], "peak_stress_GPa": {"r2SCAN": 9.97, "PBEsol": 10.4, "RPBE": null, "HSE06": 8.45}, "agreement": "The methods span 1.95 GPa, or 20% of their mean size.", "strain_at_the_peak_percent": {"r2SCAN": 14.8, "PBEsol": 14.0, "RPBE": null}, "how_the_path_ends": {"r2SCAN and PBEsol": "The stress passes through a smooth peak.", "RPBE": "The crystal gave way before a strain of 0.35%, so it has no strength under this load that could be resolved."}, "earlier_instability": "Whether a distortion that the path forbids sets in earlier wasn't tested.", "unstrained_crystal": {"space_group": "P4mm (99)", "conventional_cell_to_which_the_indices_refer": {"r2SCAN": {"a_ang": 3.971, "c_ang": 4.118}, "PBEsol": {"a_ang": 3.956, "c_ang": 4.046}, "RPBE": {"a_ang": 3.987, "c_ang": 4.439}}, "structure_r2SCAN": {"cell_ang": [[0.0, 3.971, 0.0], [0.0, 0.0, 3.971], [4.118, 0.0, 0.0]], "atoms_ang": ["Ba 0.001 0.000 0.000", "Ti 1.984 1.986 1.986", "O 0.166 1.986 1.986", "O 2.153 1.986 0.000", "O 2.153 0.000 1.986"]}}, "path_r2SCAN": {"columns": ["strain_percent", "stress_GPa", "energy_meV_per_atom", "volume_change_percent", "strain_along_z_percent", "the_Ti–O_bond_that_stretches_most_ang", "gap_eV"], "rows": ["0.0 | 0.0 | 0.0 | 0.0 | 0.0 | 1.993 | 2.22", "1.4 | 0.85 | -1.3 | 0.4 | 2.2 | 2.221 | 2.68", "1.92 | 1.41 | -0.8 | 0.5 | 2.3 | 2.227 | 2.68", "2.4 | 1.96 | -0.1 | 0.5 | 2.4 | 2.233 | 2.68", "3.5 | 3.03 | 2.0 | 0.7 | 2.6 | 2.249 | 2.68", "7.0 | 6.27 | 15.1 | 1.5 | 4.0 | 2.331 | 2.67", "10.5 | 8.75 | 36.4 | 2.9 | 6.5 | 2.459 | 2.67", "12.2 | 9.5 | 49.4 | 4.0 | 8.5 | 2.555 | 2.66", "14.0 | 9.92 | 63.4 | 5.3 | 10.8 | 2.666 | 2.66", "14.8 | 9.97 | 69.8 | 5.9 | 12.2 | 2.723 | 2.66", "15.8 | 9.89 | 77.9 | 6.9 | 14.0 | 2.803 | 2.67", "17.5 | 9.22 | 92.5 | 9.1 | 18.5 | 2.989 | 2.69"]}, "path_PBEsol_strain_percent_and_stress_GPa": "0.0 0.0; 1.4 1.1; 1.92 1.65; 2.4 2.21; 3.5 3.28; 7.0 6.58; 10.5 9.15; 12.2 9.97; 14.0 10.4; 15.8 10.2; 17.5 9.3", "path_RPBE_strain_percent_and_stress_GPa": "0.0 0.0; 0.35 -0.98", "at_the_highest_stress_r2SCAN": {"space_group": "Pm (6)", "stresses_xx_yy_zz_yz_xz_xy_GPa_tension_positive": [-0.01, 0.0, 0.01, 0.0, 9.97, 0.0], "bonds_in_the_cell_with_their_lengths_unstrained_and_here_ang": ["1 Ti–O: 1.99 to 2.72", "2 Ba–O: 2.81 to 3.20", "1 Ba–O: 2.79 to 2.92", "1 Ba–O: 2.79 to 2.90", "1 Ti–O: 1.82 to 1.83", "2 Ti–O: 1.99 to 1.98", "2 Ba–O: 2.81 to 2.77", "2 Ba–O: 2.79 to 2.71", "1 Ti–O: 1.99 to 1.78"], "new_neighbours_ang": ["1 Ba–O: 2.71"], "structure": {"cell_ang": [[0.0, 3.905, 0.0], [0.587, 0.0, 4.454], [3.957, 0.0, 0.0]], "atoms_ang": ["Ba -0.015 0.000 -0.168", "Ti 2.200 1.952 2.001", "O 0.397 1.952 2.336", "O 2.103 1.952 0.226", "O 2.399 0.000 2.286"]}}, "gaps_there_on_HSE06's_mesh_eV": {"HSE06": 3.79, "r2SCAN": 2.66}, "notes_on_the_results": {"doubts": ["In r²SCAN this structure is unstable, or nearly so, even with no load: its lowest phonon is 3.83i THz at Γ, and its stiffness's least eigenvalue 73 GPa. So the values are those of a crystal that may distort only as far as its cell and symmetry allow."]}, "run_times": ["r²SCAN relaxation of the crystal, in VASP (5 atoms): 278 s on 16 vCPUs (AMD EPYC).", "r²SCAN relaxations along the path, in VASP, 2 runs (5 atoms): 1,082 to 1,284 s each on 16 vCPUs (AMD EPYC).", "HSE06 single point at the peak, in VASP (5 atoms): 569 s on 32 vCPUs (AMD EPYC).", "r²SCAN single point at the peak, in VASP (5 atoms): 22 s on 16 vCPUs (AMD EPYC).", "r²SCAN phonons and stiffness of the unstrained crystal, in VASP (20 atoms): 760 s on 32 vCPUs (Intel Xeon).", "PBEsol relaxation of the crystal, in VASP (5 atoms): 70 s on 16 vCPUs (AMD EPYC).", "PBEsol relaxations along the path, in VASP (5 atoms): 716 s on 16 vCPUs (AMD EPYC).", "RPBE relaxation of the crystal, in VASP (5 atoms): 125 s on 16 vCPUs (Intel Xeon).", "RPBE relaxations along the path, in VASP (5 atoms): 822 s on 16 vCPUs (AMD EPYC)."]}